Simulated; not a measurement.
{"formula": "Ag3RuCl8", "space_group": "R-3m", "property": "magnetic ordering temperature, exchange couplings and magnons", "method": {"name": "r²SCAN linear response, with a classical Monte Carlo", "program": "The DFT code and UppASD 6.0.2", "known_error": "Our tests had too few crystals with such spins to give its error, but a weak ferromagnet's temperature can be over ten times too high."}, "notes": ["These values belong to the calculated collinear order, which may well not be the real one, and another order would have others.", "The spins are turned slightly, with all the electrons free to relax, and the energy is mapped on E = −Σ J e·e over pairs of unit vectors, so a positive J favours parallel spins.", "The response is on a k-mesh of 196 points, with 252 empty bands and a smearing of 0.1 eV.", "The model leaves out anisotropy, which can hold a collinear order against a small gain.", "The Curie–Weiss temperature is much rougher than an ordering temperature, and can have the wrong sign where couplings compete.", "A coupling's neighbours are the number of such pairs that an atom of its first site has, on average.", "An element's sites are numbered as they come in the structure.", "The remaining notes are on the crystal's structure and ground state.", "Without a U, r²SCAN+rVV10 can turn an insulating oxide or halide with moments into a metal.", "r²SCAN+rVV10 can give a metal moments that are too large, or that the real one lacks, and can choose the wrong order."], "caution": "Some of these results are doubtful; see the notes after them.", "values": {"neel_temperature_K": null, "mean_field_temperature_K": null, "curie_weiss_temperature_K": -235, "model_keeps_the_order": false, "magnon_bandwidth_meV": null, "mean_spins_with_what_they_induce_μB": {"Ru": 2.68}, "chief_couplings": [{"pair": "Ru–Ru", "distance_Å": 7.0, "neighbours": 6, "spins": "opposed", "J_meV": -4.32}, {"pair": "Ru–Ru", "distance_Å": 7.78, "neighbours": 6, "spins": "parallel", "J_meV": -5.95}, {"pair": "Ru–Ru", "distance_Å": 10.47, "neighbours": 6, "spins": "opposed", "J_meV": -0.17}, {"pair": "Ru–Ru", "distance_Å": 13.48, "neighbours": 6, "spins": "parallel", "J_meV": 0.69}]}, "structure": {"cell": {"a": 7.784, "c": 16.11}, "sites": [["Ag", "9d", 0.5, 0, 0.5], ["Ru", "3b", 0, 0, 0.5], ["Cl", "6c", 0, 0, 0.2349], ["Cl", "18h", 0.1405, 0.8595, 0.5838]], "relaxed_in": "r²SCAN+rVV10", "starting_structure": "a guess, made by putting other elements into another crystal's structure, and relaxing or resizing it with learned potentials"}, "ground_state": {"method": "r²SCAN+rVV10", "program": "dft", "energy_above_hull_meV_per_atom": 1, "magnetic_order": "antiferromagnetic"}, "notes_on_the_results": {"notes": ["In this calculation it is an insulator, with a gap of 0.12 eV. That is judged on a k-mesh, between whose points so narrow a gap may close. The moments on Ag (0.14 μB) and Cl1 (0.15 μB) count as induced, and not as spins.", "All of one atom's couplings add up to: Ru −7.93 meV. In such a sum each counts as positive where it favours this order. The model fades them out between 7 and 14 Å, and each sum is of the faded ones, though the chief couplings are given whole. In the model, parallel spins lie 26 meV per spin above this order, with the structure held.", "Cooled in UppASD, the model ends in a spiral or canted state, 14 meV per spin below this order. In that state the Ru–Ru pairs at 7.00 Å that are opposed in this order have a mean cosine of −0.24, and the Ru–Ru pairs at 7.78 Å that are parallel in this order have a mean cosine of −0.41.", "In a classical Monte Carlo (UppASD) the cooled state orders at 25 K, against 78 K in mean field. Since that state isn't the collinear order that was calculated, neither of its temperatures is given as a value. Couplings from small turns may not hold so far from the calculated order, so they suggest only that turning some spins would lower it.", "In our tests this response put near neighbours' couplings up to about 4 meV too far in favour of the order that it started from. With couplings as weak as these, that can decide whether the order is stable, and raise its temperature and its magnons' energies and speeds.", "The remaining notes are on the crystal's structure and ground state.", "Learned potentials relaxed some other structures of this formula and put them higher, and DFT didn't calculate them, so one may still be lower.", "The ground state leaves out spin–orbit coupling, which is strong on Ru, and can change or remove the moments, and with them the order and any gap."]}, "run_times": {"this_property": ["r²SCAN single point (24 atoms, 36 k-points, spin-polarised, light settings): 27 s on 4 vCPUs (Intel Xeon).", "r²SCAN single point with exchange couplings (24 atoms, 196 k-points, spin-polarised): 21 min on 32 vCPUs (Intel Xeon).", "UppASD, classical Heisenberg Monte Carlo temperature scan with the model's ground state (2 spins and 42 couplings per cell, supercells of some thousands of spins): 24 s on 16 vCPUs (AMD EPYC).", "Together these used 11 vCPU-hours."]}}